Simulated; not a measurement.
{"formula": "LiPd3Ga", "space_group": "Cmcm", "property": "Bader charges", "method": {"name": "r²SCAN, with Bader's analysis of the density", "program": "our DFT code", "known_error": "In our tests on over 100 crystals, our DFT code's and VASP's mean charges of an element differed by 0.01 e in the median, and by about 0.3 e at most, in perchlorates, where our DFT code's match a calculation with all the electrons."}, "notes": ["Sites are numbered by element in the order of the structure's list, and are given only where an element's atoms differ by 0.05 e or more.", "A Bader charge is not an oxidation state: in a salt it's usually smaller, and in an alloy it also counts how the atoms share the space.", "Our own script averages the atoms' charges, and gives any maximum of the density on a bond between two like atoms of a non-metal or metalloid to those atoms.", "Electrons between the atoms, as in an electride, count as an atom's unless the density has a maximum there."], "structure": {"cell": {"a": 4.112, "b": 16.259, "c": 4.116}, "sites": [["Li", "4c", 0, 0.1511, 0.25], ["Pd", "4c", 0, 0.5598, 0.25], ["Pd", "4c", 0, 0.7499, 0.25], ["Pd", "4c", 0, 0.9399, 0.25], ["Ga", "4c", 0, 0.3481, 0.25]], "relaxed_in": "r²SCAN", "starting_structure": "a guess, made by putting other elements into another crystal's structure, and relaxing or resizing it with learned potentials"}, "values": {"mean_charges_e": {"Li": 0.85, "Pd": -0.46, "Ga": 0.54}, "charges_of_unlike_sites_e": {"Pd1": -0.39, "Pd2": -0.61, "Pd3": -0.39}, "mean_basin_volumes_Å3": {"Li": 2.9, "Pd": 17.9, "Ga": 12.1}}, "ground_state": {"method": "r²SCAN", "program": "our DFT code", "energy_above_hull_meV_per_atom": 0, "magnetic_order": "none"}, "run_times": {"this_property": ["Our DFT code, r²SCAN single point with Bader charges (10 atoms, 630 k-points): 69 s on 4 vCPUs (Intel Xeon)."]}}